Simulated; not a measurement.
{"series": "Adsorption of MgCp2 on monoclinic HfO₂(001)", "what_changes": "how the surface is ended", "about": "These values are gathered from the members' own records, and the series may have further members that aren't given here. A pair of members is compared in the methods that have both. The methods disagree on it if two put it in opposite orders, each by more than any stated margin, and it's otherwise too close to tell if one is within that margin. Signs are counted likewise. A percentage is null where the mean size is within the margin. Agreement between methods doesn't show that they're right.", "quantities": [{"quantity": "adsorption energy, in eV", "methods_and_checks": ["Plane-wave PAW DFT, with one adsorbate in a periodic slab's cell. A learned potential proposed the poses, r²SCAN+rVV10 relaxed the best, and the other functionals took its lowest structure, which they relaxed again on metals and left as it was elsewhere, so another form may be lower in them. Each value is for the lowest structure found in which the adsorbate stays whole, counted from the clean slab and the free adsorbate, and is negative for binding. A member that reacted in every start, or in effect in its lowest structure, is missing. Reactions weren't searched for and no barrier was calculated, so a member with no remark on a lower product may be only metastable too. Members can also differ in their cell, as each one's coverage shows, and unlike surfaces in their slab's thickness and in how fully they're ended."], "members": [{"member": "bare monoclinic HfO₂(001)", "note": "0.9 per nm²; C bonded to the surface's Hf at 2.42 Å, with 3 Mg–C bonds much stretched, with 1 Hf–O bond of the slab opened; counted from a metastable form of the clean slab; its class is unchecked against measurements; its own record has a doubt", "r²SCAN+rVV10": -2.98, "rev-vdW-DF2": -2.48, "RPBE-D3": -2.28, "HSE06-D3": -3.21, "ωB97M-V": -3.04}, {"member": "fluorinated monoclinic HfO₂(001), with 7.6 bridging F per nm²", "note": "0.9 per nm²; Mg bonded to the surface's O at 1.98 Å, with 3 Mg–C bonds much stretched; counted from a metastable form of the clean slab; its class is unchecked against measurements; its own record has a doubt", "r²SCAN+rVV10": -1.61, "rev-vdW-DF2": -1.28, "RPBE-D3": -1.25, "HSE06-D3": -1.72, "ωB97M-V": -1.72}, {"member": "aminated monoclinic HfO₂(001), with 3.8 bridging NH₂ and 3.8 bridging OH per nm²", "note": "0.9 per nm²; Mg bonded to the surface's O at 2.00 Å, with 3 Mg–C bonds much stretched; counted from a metastable form of the clean slab; its class is unchecked against measurements; its own record has a doubt", "r²SCAN+rVV10": -1.04, "rev-vdW-DF2": -0.75, "RPBE-D3": -0.99, "HSE06-D3": -1.25, "ωB97M-V": -1.17}, {"member": "hydroxylated monoclinic HfO₂(001), with 7.6 bridging OH per nm²", "note": "0.9 per nm²; Mg bonded to the surface's O at 2.06 Å, with 3 Mg–C bonds much stretched; its class is unchecked against measurements; its own record has a doubt", "r²SCAN+rVV10": -1.25, "rev-vdW-DF2": -0.97, "RPBE-D3": -1.03, "HSE06-D3": -1.42, "ωB97M-V": -1.31}], "agreement": {"margin": 0.05, "all methods": {"on_each_member's_sign": {"agree": 4, "disagree": 0}, "on_each_pair's_order": {"agree": 5, "disagree": 0, "too_close_to_tell": 1}}, "rev-vdW-DF2 against r²SCAN+rVV10": {"on_each_member's_sign": {"agree": 4, "disagree": 0}, "on_each_pair's_order": {"agree": 6, "disagree": 0}, "mean_difference": 0.35, "mean_absolute_difference_as_percent_of_the_mean_size": 20.3, "mean_absolute_difference_in_changes_between_members_as_percent_of_their_mean_size": 11.3}, "RPBE-D3 against r²SCAN+rVV10": {"on_each_member's_sign": {"agree": 4, "disagree": 0}, "on_each_pair's_order": {"agree": 5, "disagree": 0, "too_close_to_tell": 1}, "mean_difference": 0.333, "mean_absolute_difference_as_percent_of_the_mean_size": 19.3, "mean_absolute_difference_in_changes_between_members_as_percent_of_their_mean_size": 33.8}, "HSE06-D3 against r²SCAN+rVV10": {"on_each_member's_sign": {"agree": 4, "disagree": 0}, "on_each_pair's_order": {"agree": 6, "disagree": 0}, "mean_difference": -0.18, "mean_absolute_difference_as_percent_of_the_mean_size": 10.5, "mean_absolute_difference_in_changes_between_members_as_percent_of_their_mean_size": 6.5}, "ωB97M-V against r²SCAN+rVV10": {"on_each_member's_sign": {"agree": 4, "disagree": 0}, "on_each_pair's_order": {"agree": 6, "disagree": 0}, "mean_difference": -0.09, "mean_absolute_difference_as_percent_of_the_mean_size": 5.2, "mean_absolute_difference_in_changes_between_members_as_percent_of_their_mean_size": 4.2}}}]}